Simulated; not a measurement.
{"title": "Ordered monolayers of R–SO₃H (R = dodecyl) on bare RuO₂(110)", "method": "Plane-wave PAW DFT in VASP 6.6.1, at 0 K with no vibrations. rev-vdW-DF2 relaxed the structures, and r²SCAN+rVV10, optB88-vdW and BEEF-vdW are single points on those. The three vdW-DFs use VASP's recommended PAW datasets at 500 eV, and r²SCAN+rVV10 harder ones at 600 eV. The single points have real-space projectors, a dipole correction and on a metal a finer mesh of k-points than the relaxations. Smearing is Gaussian, of 0.15 eV on a metal and otherwise 0.03, and energies are extrapolated to none. At each density, rigid molecules with extended chains were packed from random starts, the learned potential PET-MAD-S with D3 relaxed and varied the best of those, and DFT relaxed the lowest few. The free molecule is the lowest of up to four conformers, with its chain extended. A second search on the potential began from the lowest arrangements of the heads and their protons that it had found with ethyl tails.", "known_errors": "This kind of calculation missed our marks against measured monolayers, each of which was compared at its measured density, or else at the one with the lowest energy per molecule. For 33 layers the change of work function was off by 0.5 to 0.6 eV (69 to 87%, by the functional), mostly too negative, which is about as poor as guessing one value. Only 8 of those were measured from a clean face, and there rev-vdW-DF2 was off by 0.4 eV (56%). The tilts of 22 were off by 23° (109%), mostly too large. The thicknesses of 13 were off by 18%, and the densities of 18 by 19%, both mostly too small. The energies are unchecked. A second, harder search of 55 random layers found a packing over 0.1 eV lower for 3 of them, by up to 0.3 eV (16%). It moved their changes of work function, which depend strongly on the packing, by about 0.14 eV (12%) on average, and by up to 1.6 eV. Finer k-points moved 16 layers' energies by at most 0.02 eV (0.3% on average). The layer is a perfect crystal with at most three molecules in its cell, on a flat face. So small a cell can space the heads unevenly, which overstates a layer's crowding. A real layer has disordered chains, domains and pinholes, and may rebuild the face, as thiolates do on Cu, Ag and Au by binding adatoms. The search started from the stated form of the head, with acidic protons free to move, so another form may be lower. No barrier to forming the layer, or to its falling apart, was calculated. The energies leave out the entropy that a gas loses on binding, and any solvent, so they don't by themselves say which density forms. ", "face": {"name": "bare RuO₂(110)", "made": "The slab was cut from the bulk crystal, with 3 trilayers. The lowest is held at the bulk's places. It keeps the lattice constants of r²SCAN+rVV10, and was relaxed again in each layer's own cell.", "caveat": "This slab's lowest state is magnetic in r²SCAN+rVV10, and more weakly so in RPBE, which wasn't checked against a measurement. The values here are with no spin."}, "molecule": {"formula": "C₁₂H₂₆O₃S", "smiles": "OS(=O)(=O)CCCCCCCCCCCC", "R": "dodecyl"}, "equation": "R–SO₃H → RSO₃* + H*", "notation": "* marks what is on the face, and a negative energy is downhill from the clean face and the gas. The H* is on one of the face's anions. A tilt is from the face's normal, and the thickness runs from the clean face's highest atom to each molecule's highest, both other than H, and is averaged over the cell's molecules. The change of work function is that of the vacuum level over the face, against that under the slab.", "layers": [{"molecules_per_nm²": 5.1, "area_per_molecule_Å²": 19.6, "molecules_in_the_cell": 2, "k_points": "7×7", "energy_of_the_equation_per_molecule_eV": {"rev-vdW-DF2": -2.88, "r²SCAN+rVV10": -3.09, "optB88-vdW": -3.44, "BEEF-vdW": -2.27}, "energy_per_area_in_rev-vdW-DF2_eV_per_nm²": -14.7, "change_of_work_function_eV": {"rev-vdW-DF2": -1.02, "r²SCAN+rVV10": -0.88, "optB88-vdW": -1.0, "BEEF-vdW": -0.9}, "work_function_of_the_clean_slab_eV": {"rev-vdW-DF2": 5.69, "r²SCAN+rVV10": 5.6, "optB88-vdW": 5.75, "BEEF-vdW": 5.78}, "tilt_of_each_tail_degrees": [24, 23], "thickness_Å": 16.5, "gauche_bonds_within_the_cell's_tails": 0, "each_molecule's_bonds_to_the_face_Å": ["O–Ru 2.10, O–Ru 2.12", "none"], "packings_relaxed_with_the_potential": 479, "DFT's_other_packings_above_it_eV_per_molecule": [0.04, 0.09], "doubts": ["Some of these results are doubtful; see the notes after them."], "notes_on_the_results": {"doubts": ["Not every molecule has a bond to the face, going by distances.", "Protons moved as it relaxed. In each cell the molecules have given 1 to the face, where by the equation they give 2. The values are of the relaxed structure.", "A run with spin in rev-vdW-DF2, on the relaxations' k-points, kept 1.0 μB a cell, which the values leave out."]}}, {"molecules_per_nm²": 3.4, "area_per_molecule_Å²": 29.4, "molecules_in_the_cell": 2, "k_points": "5×6", "energy_of_the_equation_per_molecule_eV": {"rev-vdW-DF2": -3.43, "r²SCAN+rVV10": -3.73, "optB88-vdW": -4.0, "BEEF-vdW": -2.77}, "energy_per_area_in_rev-vdW-DF2_eV_per_nm²": -11.7, "change_of_work_function_eV": {"rev-vdW-DF2": -0.14, "r²SCAN+rVV10": 0.02, "optB88-vdW": -0.11, "BEEF-vdW": 0.0}, "work_function_of_the_clean_slab_eV": {"rev-vdW-DF2": 5.68, "r²SCAN+rVV10": 5.61, "optB88-vdW": 5.76, "BEEF-vdW": 5.79}, "tilt_of_each_tail_degrees": [54, 54], "thickness_Å": 11.2, "gauche_bonds_within_the_cell's_tails": 0, "each_molecule's_bonds_to_the_face_Å": ["O–Ru 2.05", "O–Ru 2.09, O–Ru 2.11"], "packings_relaxed_with_the_potential": 480, "DFT's_other_packings_above_it_eV_per_molecule": [0.02, 0.05], "doubts": ["Some of these results are doubtful; see the notes after them."], "notes_on_the_results": {"doubts": ["A run with spin in rev-vdW-DF2, on the relaxations' k-points, kept 1.8 μB a cell, which the values leave out."]}}, {"molecules_per_nm²": 2.55, "area_per_molecule_Å²": 39.2, "molecules_in_the_cell": 1, "k_points": "7×7", "energy_of_the_equation_per_molecule_eV": {"rev-vdW-DF2": -3.96, "r²SCAN+rVV10": -4.29, "optB88-vdW": -4.49, "BEEF-vdW": -3.29}, "energy_per_area_in_rev-vdW-DF2_eV_per_nm²": -10.1, "change_of_work_function_eV": {"rev-vdW-DF2": -1.12, "r²SCAN+rVV10": -1.0, "optB88-vdW": -1.09, "BEEF-vdW": -0.98}, "work_function_of_the_clean_slab_eV": {"rev-vdW-DF2": 5.69, "r²SCAN+rVV10": 5.6, "optB88-vdW": 5.75, "BEEF-vdW": 5.78}, "tilt_of_each_tail_degrees": [63], "thickness_Å": 8.8, "gauche_bonds_within_the_cell's_tails": 0, "each_molecule's_bonds_to_the_face_Å": ["O–Ru 2.10, O–Ru 2.18"], "packings_relaxed_with_the_potential": 239, "DFT's_other_packings_above_it_eV_per_molecule": [0.04, 0.07], "doubts": ["Some of these results are doubtful; see the notes after them."], "notes_on_the_results": {"doubts": ["A run with spin in rev-vdW-DF2, on the relaxations' k-points, kept 1.2 μB a cell, which the values leave out."]}}], "between_the_densities": {"molecules_per_nm²_with_the_lowest_energy_per_molecule": {"rev-vdW-DF2": 2.55, "r²SCAN+rVV10": 2.55, "optB88-vdW": 2.55, "BEEF-vdW": 2.55}, "one_density_is_within_0.05_eV_of_the_lowest_in_every_method": true, "energy_of_each_added_molecule_eV": {"from 2.55 to 3.40 per nm²": {"rev-vdW-DF2": -1.9, "r²SCAN+rVV10": -2.1, "optB88-vdW": -2.5, "BEEF-vdW": -1.2}, "from 3.40 to 5.10 per nm²": {"rev-vdW-DF2": -1.8, "r²SCAN+rVV10": -1.8, "optB88-vdW": -2.3, "BEEF-vdW": -1.2}}, "note": "An added molecule's energy is a small difference between two layers, which magnifies their errors several times."}, "structure_of_one_layer": {"molecules_per_nm²": 3.4, "cell_Å": [[-1.595, 8.712, 0.0], [-6.114, -3.485, 0.0], [0.0, 0.0, 48.0]], "atoms_Å": ["O -5.14 3.48 1.00 held", "Ru -0.80 4.36 2.23 held", "Ru -3.85 2.61 2.23 held", "O -4.94 1.02 2.23 held", "O -2.77 4.21 2.23 held", "O -5.14 3.48 3.46 held", "O -3.37 6.09 4.14", "Ru -5.14 3.48 5.40", "Ru -5.63 -0.01 5.37", "O -3.17 3.62 5.40", "O -4.54 1.60 5.38", "O -3.37 6.10 6.63", "O -5.15 3.48 7.35", "Ru -3.39 6.06 8.57", "Ru -3.87 2.61 8.60", "O -4.94 1.00 8.51", "O -2.74 4.18 8.55", "O -5.15 3.46 9.69", "O -2.57 1.74 1.00 held", "Ru -4.34 -0.87 2.23 held", "Ru -1.28 0.87 2.23 held", "O -2.37 -0.73 2.23 held", "O -6.32 -1.02 2.23 held", "O -2.57 1.74 3.46 held", "O -0.80 4.35 4.14", "Ru -2.57 1.73 5.40", "Ru -3.06 -1.75 5.37", "O -0.60 1.88 5.39", "O -1.98 -0.15 5.38", "O -0.80 4.36 6.60", "O -2.59 1.70 7.33", "Ru -0.78 4.32 8.52", "Ru -1.31 0.84 8.58", "O -2.39 -0.76 8.64", "O -6.35 -1.06 8.49", "O -2.58 1.74 9.92", "O 0.00 -0.00 1.00 held", "Ru -3.37 6.10 2.23 held", "Ru -6.42 4.36 2.23 held", "O -1.39 6.24 2.23 held", "O -5.34 5.95 2.23 held", "O 0.00 -0.00 3.46 held", "O -4.34 -0.88 4.14", "Ru -0.01 -0.01 5.40", "Ru -2.09 5.22 5.37", "O -5.75 5.36 5.40", "O -7.11 3.34 5.39", "O -4.33 -0.89 6.61", "O -0.03 -0.04 7.34", "Ru -4.38 -0.88 8.53", "Ru -6.43 4.32 8.61", "O -1.42 6.20 8.61", "O -5.36 5.96 8.59", "O 0.01 0.02 9.86", "O -9.21 4.42 11.72", "S -9.29 2.95 11.92", "O -8.19 2.38 12.65", "O -9.52 2.25 10.60", "C -10.82 2.68 12.80", "C -10.97 1.32 13.46", "C -12.32 1.29 14.19", "C -12.56 0.06 15.06", "C -13.93 0.11 15.73", "C -14.26 -1.13 16.56", "C -15.66 -1.08 17.18", "C -15.98 -2.28 18.08", "C -17.37 -2.23 18.70", "C -17.69 -3.45 19.57", "C -19.09 -3.41 20.18", "C -19.41 -4.64 21.04", "H -10.84 3.50 13.55", "H -11.60 2.87 12.05", "H -10.14 1.16 14.17", "H -10.93 0.51 12.70", "H -13.14 1.36 13.44", "H -12.41 2.20 14.82", "H -12.48 -0.85 14.43", "H -11.77 -0.01 15.83", "H -14.70 0.23 14.94", "H -14.00 1.01 16.36", "H -13.51 -1.24 17.37", "H -14.17 -2.03 15.93", "H -16.42 -1.02 16.37", "H -15.78 -0.15 17.76", "H -15.87 -3.21 17.49", "H -15.22 -2.34 18.88", "H -18.13 -2.16 17.90", "H -17.47 -1.31 19.30", "H -17.57 -4.37 18.97", "H -16.93 -3.52 20.38", "H -19.20 -2.50 20.79", "H -19.83 -3.32 19.37", "H -18.72 -4.73 21.89", "H -20.44 -4.59 21.44", "H -19.33 -5.57 20.45", "O -4.60 -0.68 10.61", "S -5.59 0.16 11.42", "O -6.74 0.66 10.59", "O -4.89 1.21 12.13", "C -6.29 -1.04 12.54", "C -7.55 -0.66 13.31", "C -7.89 -1.83 14.25", "C -9.23 -1.71 14.97", "C -9.54 -2.97 15.80", "C -10.93 -2.97 16.44", "C -11.23 -4.22 17.26", "C -12.61 -4.21 17.90", "C -12.91 -5.45 18.76", "C -14.29 -5.44 19.40", "C -14.60 -6.69 20.22", "C -15.99 -6.68 20.86", "H -6.45 -1.93 11.92", "H -5.45 -1.25 13.24", "H -8.38 -0.48 12.60", "H -7.40 0.28 13.87", "H -7.07 -1.95 14.98", "H -7.90 -2.76 13.65", "H -9.22 -0.82 15.64", "H -10.03 -1.55 14.24", "H -8.77 -3.10 16.58", "H -9.45 -3.85 15.14", "H -11.69 -2.85 15.64", "H -11.04 -2.08 17.08", "H -10.45 -4.34 18.04", "H -11.13 -5.12 16.61", "H -12.71 -3.31 18.53", "H -13.39 -4.12 17.12", "H -12.14 -5.54 19.55", "H -12.80 -6.36 18.13", "H -14.39 -4.54 20.05", "H -15.06 -5.32 18.61", "H -14.50 -7.58 19.58", "H -13.83 -6.81 21.01", "H -16.77 -6.58 20.09", "H -16.19 -7.60 21.42", "H -16.10 -5.82 21.55", "H -2.97 1.18 10.63", "H -0.46 -0.41 10.66"]}, "run_times": ["rev-vdW-DF2 relaxation of a molecule in VASP, with the learned potential PET-MAD-S choosing the steps, 3 runs (42 atoms): 428 to 532 s each on 32 vCPUs (AMD EPYC, Intel Xeon).", "single points of a molecule in VASP, in rev-vdW-DF2, optB88-vdW, BEEF-vdW (42 atoms): 502 s on 32 vCPUs (AMD EPYC).", "single points of a molecule in VASP, in r²SCAN+rVV10 (42 atoms): 347 s on 32 vCPUs (AMD EPYC).", "search over packings with the learned potential PET-MAD-S and D3, 12 runs (60 to 138 atoms): 491 to 1,444 s each on 32 vCPUs (AMD EPYC, Intel Xeon).", "rev-vdW-DF2 relaxation in VASP, with the learned potential PET-MAD-S choosing the steps, 12 runs (54 to 138 atoms): 2,564 to 11,658 s each on 32 vCPUs (AMD EPYC, Intel Xeon).", "rev-vdW-DF2 relaxation in VASP, with the learned potential PET-MAD-S choosing the steps, 4 runs (36 atoms): 2,078 to 3,074 s each on 16 vCPUs (AMD EPYC).", "single points in VASP, in rev-vdW-DF2, optB88-vdW, BEEF-vdW, 7 runs (54 to 138 atoms): 3,435 to 10,775 s each on 32 vCPUs (AMD EPYC, Intel Xeon).", "single points in VASP, in r²SCAN+rVV10, 6 runs (36 to 138 atoms): 5,395 to 12,532 s each on 32 vCPUs (AMD EPYC, Intel Xeon).", "single points in VASP, in rev-vdW-DF2, with spin, 3 runs (78 to 138 atoms): 1,474 to 3,382 s each on 32 vCPUs (AMD EPYC, Intel Xeon).", "single points in VASP, in rev-vdW-DF2, optB88-vdW, BEEF-vdW, 2 runs (36 atoms): 5,137 to 5,262 s each on 16 vCPUs (AMD EPYC, Intel Xeon).", "search over packings with the learned potential PET-MAD-S and D3, 6 runs (48 to 78 atoms): 192 to 679 s each on 16 vCPUs (AMD EPYC, Intel Xeon)."]}